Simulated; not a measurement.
{"formula": "La2Ni7Ga12", "space_group": "P-6", "property": "Bader charges", "method": {"name": "r²SCAN, with Bader's analysis of the density", "program": "our DFT code", "known_error": "In our tests on over 100 crystals, our DFT code's and VASP's mean charges of an element differed by 0.01 e in the median, and by about 0.3 e at most, in perchlorates, where our DFT code's match a calculation with all the electrons."}, "notes": ["Sites are numbered by element in the order of the structure's list, and are given only where an element's atoms differ by 0.05 e or more.", "A Bader charge is not an oxidation state: in a salt it's usually smaller, and in an alloy it also counts how the atoms share the space.", "Our own script averages the atoms' charges, and gives any maximum of the density on a bond between two like atoms of a non-metal or metalloid to those atoms.", "Electrons between the atoms, as in an electride, count as an atom's unless the density has a maximum there."], "structure": {"cell": {"a": 9.555, "c": 4.06}, "sites": [["La", "1a", 0, 0, 0], ["La", "1d", "1/3", "2/3", 0.5], ["Ni", "1e", "2/3", "1/3", 0], ["Ni", "3j", 0.0116, 0.4519, 0], ["Ni", "3k", 0.2518, 0.2466, 0.5], ["Ga", "3j", 0.1493, 0.7591, 0], ["Ga", "3j", 0.3789, 0.2107, 0], ["Ga", "3k", 0.0159, 0.2764, 0.5], ["Ga", "3k", 0.5468, 0.4192, 0.5]], "relaxed_in": "r²SCAN", "starting_structure": "a guess, made by putting other elements into a known structure and scaling its cell"}, "values": {"mean_charges_e": {"La": 1.48, "Ni": -0.55, "Ga": 0.07}, "charges_of_unlike_sites_e": {"Ni1": -0.47, "Ni2": -0.47, "Ni3": -0.65, "Ga1": -0.12, "Ga2": 0.17, "Ga3": 0.01, "Ga4": 0.21}, "mean_basin_volumes_Å3": {"La": 20.8, "Ni": 14.4, "Ga": 14.9}}, "ground_state": {"method": "r²SCAN", "program": "our DFT code", "energy_above_hull_meV_per_atom": 57, "magnetic_order": "none"}, "run_times": {"this_property": ["Our DFT code, r²SCAN single point with Bader charges (21 atoms, 324 k-points): 62 s on 16 vCPUs (Intel Xeon)."]}}